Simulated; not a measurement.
{"formula": "V11Al", "space_group": "Immm", "property": "plasma frequency and Fermi velocity", "method": {"name": "r²SCAN", "program": "The DFT code and BoltzTraP2 26.3.1", "known_error": "In our tests on 28 metals, its plasma frequencies missed the measured ones by 13% in the median and were mostly too high, most of all in the magnets Fe and FeSn, at 1.7 and 2.6 times the measured."}, "notes": ["BoltzTraP2 interpolated the bands from 210 irreducible k-points. The sums over the Fermi surface are at 300 K, without spin–orbit coupling. The plasma frequency is Drude's, unscreened. All electrons are taken to have one mean free path λ, which isn't calculated. Correlations that make electrons heavier are left out.", "These are the figures of the magnetic order that is given, and can change much with that order.", "The remaining notes are on the crystal's structure and ground state.", "r²SCAN can give a metal moments that are too large, or that the real one lacks, and can choose the wrong order."], "structure": {"cell": {"a": 4.263, "b": 6.03, "c": 12.776}, "sites": [["V", "2a", 0, 0, 0], ["V", "4h", 0, 0.268, 0.5], ["V", "4i", 0, 0, 0.3375], ["V", "4j", 0.5, 0, 0.1683], ["V", "8l", 0, 0.2431, 0.1725], ["Al", "2d", 0.5, 0, 0.5]], "relaxed_in": "r²SCAN", "starting_structure": "a guess, made by putting other elements into another crystal's structure, and relaxing or resizing it with learned potentials"}, "values": {"plasma_frequency_eV": 2.86, "rms_fermi_velocity_1e5_m_per_s": 1.88, "resistivity_times_mean_free_path_1e-16_ohm_m2": 12.2, "lowest_plasma_frequency_eV": 2.18, "highest_plasma_frequency_eV": 3.77, "resistivity_times_mean_free_path_along_best_axis_1e-16_ohm_m2": 7.62, "resistivity_times_mean_free_path_along_worst_axis_1e-16_ohm_m2": 18.5}, "ground_state": {"method": "r²SCAN", "program": "dft", "energy_above_hull_meV_per_atom": 16, "magnetic_order": "antiferromagnetic"}, "notes_on_the_results": {"notes": ["The plasma frequency is 3.77 eV along b, 2.35 along c and 2.18 along a, with a root mean square of 2.86.", "The resistivity times λ is 7.62 × 10⁻¹⁶ Ω m² along b, 16.6 along c and 18.5 along a, with a harmonic mean of 12.2."]}, "run_times": {"this_property": ["r²SCAN single point with band energies, 3 runs (12 atoms, 540 k-points, spin-polarised): from 40 s (bands at 93 k-points) to 63 s (bands at 320 k-points) on 16 vCPUs (AMD EPYC), summing to 2.5 min.", "BoltzTraP2, band interpolation and Boltzmann transport, 2 runs (12 atoms, 22 bands): 5 s (210 irreducible k-points) and 6 s (93 irreducible k-points) on 4 vCPUs (AMD EPYC).", "Together these used 41 vCPU-minutes."]}}